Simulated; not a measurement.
{"formula": "NaMnS2", "space_group": "Pmn2_1", "property": "a calculation that gave no result", "of": {"calculation": "magnetocrystalline anisotropy", "settings": {"functional": "r2SCAN", "self-consistent": false}}, "method": {"name": "magnetocrystalline anisotropy, for the crystal as relaxed in r²SCAN", "program": "dft"}, "notes": ["The remaining notes are on the crystal's structure and ground state.", "r²SCAN can choose the wrong magnetic order, or give one to a crystal that really has none."], "caution": "The crystal's structure or ground state is in some doubt; see the notes after the results.", "structure": {"cell": {"a": 3.44, "b": 7.659, "c": 5.774}, "sites": [["Na", "2a", 0, 0.1265, 0], ["Mn", "2a", 0, 0.6213, 0.0092], ["S", "2a", 0, 0.1698, 0.4937], ["S", "2a", 0, 0.5841, 0.4512]], "relaxed_in": "r²SCAN", "starting_structure": "a guess, made by putting other elements into another crystal's structure, and relaxing or resizing it with learned potentials"}, "ground_state": {"method": "r²SCAN", "program": "dft", "energy_above_hull_meV_per_atom": 0, "magnetic_order": "antiferromagnetic"}, "notes_on_the_results": {"notes": ["The anisotropy is not settled, since the spins' response to spin–orbit coupling comes out unstable. An unstable response may be the method's fault, or the calculated collinear order may be no minimum.", "The remaining notes are on the crystal's structure and ground state.", "Without a U, the gap in r²SCAN of a compound with moments on an open d shell can be several times too narrow."]}, "run_times": {"this_calculation": ["r²SCAN single point with force-theorem magnetic anisotropy, stopped by an error, 3 runs (16 atoms, 48 k-points, spin-polarised): 74 s to 3.9 min each on 16 vCPUs (Intel Xeon), summing to 6.6 min."]}}